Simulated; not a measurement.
{"material": "I-4 InPS₄(100) on Pm-3m SrMnO₃(111)", "family": "junctions of semiconductors and insulators", "design": {"substrate": "SrMnO3", "film": "InPS4", "fit": 1}, "method": "One abrupt interface between two stoichiometric slabs in vacuum, at 0 K, with the film strained to the substrate. Indices are on the axes of each space group's standard setting. Each crystal was relaxed beforehand in r²SCAN+rVV10 in VASP. The learned potential PET-MAD ranked its faces and endings, and with D3 chose the arrangement, and but for magnetic metals and some other magnets set the film's thinning and inner displacements and each slab's far face, which DFT holds as they are. r²SCAN+rVV10 in our DFT code (PAW, 480 eV, dipole correction) relaxed up to 6 Å on each side of the interface, and the same atoms of each slab alone, for up to three pairs of endings. The values are those of the pair with the highest work of separation less the cost of its two cuts, which is the potential's less what the bare slabs gain in DFT. Band edges are those of the unstrained bulk crystals in HSE06, plus any spin–orbit shift from r²SCAN in VASP, lined up by the atoms' potentials in each slab's middle, and followed to the interface along any field there.", "check_against_measurements": {"summary": "The valence offsets were compared with published measurements on 103 pairs, whatever face was measured, and the conduction offsets on 40, many of them derived from measured gaps. They were 0.91 and 0.93 eV off (root mean square). Half of the valence offsets were within 0.38 eV, but 19 missed by over 1 eV, and the worst by 3.9 eV. Sorted afterwards, those with a face that is said to be made neutral by a partly filled plane, or with a warning of a field, did no better than predicting no change, and those with a gap of over 6 eV were about 1.2 eV off. The work and the dipole are unchecked. About a fifth of the library was added after this comparison: most of its magnets, ordered alloys and semimetals, every crystal of over 24 atoms, and those with Pr, Nd or a noble gas.", "properties": {"valence offset": {"bar": "missed, with a mean error in a change of 0.92 eV, against a bar of 0.35 and 1.76 for predicting no change", "least_change_taken_as_resolved": "0.95 eV"}, "conduction offset": {"bar": "missed, with a mean error in a change of 0.70 eV, against a bar of 0.35 and 1.42 for predicting no change", "least_change_taken_as_resolved": "0.95 eV"}}}, "known_limit": "Our DFT code often warns that a k-mesh, which is shifted off Γ, lacks the crystal's symmetry. For 107 bulk crystals with that warning, the HSE06 gaps were within 0.1 eV of VASP's. Its effect on the slabs is untested.", "warnings": ["HSE06 can miss a magnet's gap by over 1 eV. It makes those of iron(III)'s and chromium(III)'s oxides too wide, and those of manganese(II)'s compounds too narrow.", "Nothing tests how far the two crystals would react in time, or whether this interface could be grown. Other faces, endings or oxygen contents can give very different values."], "caution": "Some of these results are doubtful; see the notes after them.", "substrate": {"formula": "SrMnO3", "space_group": "Pm-3m", "lattice_lengths_A": [3.789, 3.789, 3.789], "face": "(111)", "cells_in_the_ending": 2, "outer_planes_before_relaxing": "O₂, Mn₂ at 1.1 Å, Sr₂O₆ at 2.2 Å", "on_the_relaxed_bare_face": "each element's outermost atom lies at a depth of 0.0 Å for O, 0.2 Å for Sr and 1.5 Å for Mn", "space_group_note": "The group is that without the spins. The cell was relaxed in a magnetic order of lower symmetry.", "hse06_gap_eV": 1.95, "r2scan_rvv10_gap_without_spin_orbit_coupling_eV": 0.97, "spin_orbit_coupling_included": false, "bare_ionisation_energy_eV": 5.6, "bare_electron_affinity_eV": 3.65}, "film": {"formula": "InPS4", "space_group": "I-4", "lattice_lengths_A": [5.637, 5.637, 9.058], "face": "(100)", "cells_in_the_ending": 1, "outer_planes_before_relaxing": "S₂, InP at 1.3 Å, S₂ at 2.6 Å, S₂ at 2.9 Å (the cut goes through a plane of S₃, and leaves it partly filled, with S₂)", "on_the_relaxed_bare_face": "each element's outermost atom lies at a depth of 0.0 Å for S, 1.2 Å for P and 2.0 Å for In", "note": "The lattice lengths are the unstrained crystal's, and the bare levels the strained film's.", "hse06_gap_eV": 3.47, "r2scan_rvv10_gap_without_spin_orbit_coupling_eV": 2.81, "spin_orbit_coupling_included": true, "bare_ionisation_energy_eV": 7.33, "bare_electron_affinity_eV": 3.87}, "fit": "1 cell of InPS₄(100) on 2 of SrMnO₃(111), with [010] along [01-1], in 49.7 Å² and 152 atoms; the film is strained by +2.5% and −5.0% in the plane and +0.2% along its normal", "values": {"valence_offset_eV": 1.23, "conduction_offset_eV": 2.74, "work_of_separation_J_per_m2": 1.07, "shortest_distance_across_A": 2.15, "interface_dipole_eV": 2.96, "alignment": "staggered (type II), with the lower conduction edge in SrMnO₃ and the higher valence edge in InPS₄"}, "standard_errors": {}, "definitions": {"valence_offset_eV": "The film's valence edge less the substrate's.", "conduction_offset_eV": "The film's conduction edge less the substrate's.", "work_of_separation_J_per_m2": "The energy to part the interface into two relaxed slabs, with the film still strained.", "shortest_distance_across_A": "The shortest distance between an atom of the substrate and one of the film.", "interface_dipole_eV": "How far joining raises the film's levels against the substrate's, from where a common vacuum level puts them."}, "search": ["the learned potential PET-MAD, with D3's dispersion, relaxed 64 placings of 2 pairs of endings, and has a work of separation of 0.92 J/m² for this one", "SrMnO₃(111) is made neutral by a partly filled outer plane, and ends, before relaxing and in 2 cells of its face, in O₂, Mn₂ at 1.1 Å, Sr₂O₆ at 2.2 Å", "InPS₄ ends, before relaxing and in one cell of its face, in S₂, InP at 1.3 Å, S₂ at 2.6 Å, S₂ at 2.9 Å (the cut goes through a plane of S₃, and leaves it partly filled, with S₂)", "the potential has no spin, and was given Ge in place of Mn"], "other_endings": ["in the same DFT with SrMnO₃ ending in Sr₂O₄, Mn₂ at 1.1 Å, Sr₂O₆ at 2.2 Å, which ranks 0.59 J/m² behind: valence offset +0.23 eV, conduction offset +1.74 eV, dipole +1.94 eV and work of separation 0.78 J/m², with a bare ionisation energy of 5.62 eV for SrMnO₃ and In–O nearest across (its joined cell's furthest atom, of S, moved 1.30 Å; less sure, for states deep in a bare slab's gap, a rearranged joined cell and a rearranged bare slab)"], "bonding": "shortest distance across 2.15 Å (In–O, the film's atom first); contacts within 1.17 times their covalent radii and 0.7 Å of both atoms' shortest: In–O 4.0 per nm² at 2.15–2.18 Å, S–Mn 2.0 per nm² at 2.32 Å, S–Sr 2.0 per nm² at 3.41 Å", "magnetism": ["bulk SrMnO₃ is antiferromagnetic, with 2.7 µB on Mn, which came lowest from 4 collinear starts in VASP's r²SCAN before it was relaxed, by 11 meV for each magnetic atom; longer and non-collinear orders weren't tried, and the real crystal's may differ", "in our DFT code's spheres, which differ from VASP's, its magnetic atoms nearest the interface have 2.1 to 2.3 µB on Mn, against 1.4 to 2.0 µB on Mn at the bare face; inside the slab they have 2.4 µB on Mn", "SrMnO₃'s cells are counted as magnetic ones, and its slab's moments needn't cancel", "SrMnO₃'s edges leave out spin–orbit coupling", "with spins started as in the bulk, the joined cell has −6.0 µB, and its parts −4.0"], "moments_of_the_structures_atoms_bohr_magnetons": [-0.0, -0.05, -0.05, -0.0, -0.06, -0.01, -2.07, -2.3, 0.11, -0.05, -0.07, -0.0, -0.06, 0.06, 0.06, -0.0, 2.18, 2.26, -0.0, 0.05, -0.0, 0.01, 0.0, -0.01, 0.02, 0.01, -2.41, -2.41, 0.0, -0.0, 0.0, 0.0, -0.01, -0.0, 0.0, -0.0, 2.38, 2.37, -0.0, 0.0, 0.0, 0.0, -0.0, 0.0, 0.0, 0.0, -2.39, -2.39, 0.0, 0.0, 0.0, 0.0, 0.0, 0.0, 0.0, -0.0, 2.38, 2.38, 0.0, 0.0, -0.0, 0.0, -0.0, 0.0, 0.0, 0.0, -2.39, -2.39, 0.0, 0.0, 0.0, 0.0, 0.0, 0.0, -0.0, -0.0, 2.38, 2.38, 0.0, 0.0, -0.0, 0.0, -0.0, 0.01, -0.0, 0.0, -2.39, -2.39, -0.01, -0.03, 0.01, -0.0, -0.0, -0.0, 0.01, 0.0, 2.25, 2.24, 0.0, 0.07, -0.02, -0.05, -0.0, -0.05, 0.02, 0.0, -2.3, -2.13, -0.1, 0.02, 0.0, 0.0, -0.0, -0.0, 0.0, 0.0, 0.0, 0.0, -0.0, -0.0, 0.0, 0.0, 0.0, 0.0, -0.0, 0.0, 0.0, 0.0, 0.0, 0.0, 0.0, -0.0, 0.0, 0.0, 0.0, 0.0, -0.0, 0.0, 0.0, 0.0, 0.0, 0.0, 0.0, 0.0, 0.0, 0.0, 0.01, 0.0, -0.01, -0.0, 0.04, 0.0], "structure": {"cell_A": [[2.679, 4.64, 0.0], [-8.037, 4.64, 0.0], [0.0, 0.0, 57.6]], "symbols": "Sr O O Sr O O Mn Mn O O O Sr O O O Sr Mn Mn Sr O O O Sr O O O Mn Mn O O O Sr O O O Sr Mn Mn Sr O O O Sr O O O Mn Mn O O O Sr O O O Sr Mn Mn Sr O O O Sr O O O Mn Mn O O O Sr O O O Sr Mn Mn Sr O O O Sr O O O Mn Mn O O O Sr O O O Sr Mn Mn Sr O O O Sr O O O Mn Mn O O S S In P S S S S In P S S S S In P S S S S In P S S S S In P S S S S In P S S S S In P S S", "substrate_atoms": 110, "positions_from_the_learned_potential_A": [[-0.2, 0.28, 6.83], [0.03, 4.68, 6.98], [-1.34, 2.37, 6.98], [-2.44, 4.54, 6.78], [-4.18, 2.43, 6.98], [-5.83, 6.07, 6.54], [-5.38, 6.21, 8.17], [-2.77, 1.64, 7.73], [-1.24, 0.77, 9.17], [-5.22, 7.86, 8.78], [-6.65, 5.49, 9.17], [-0.08, 3.2, 9.0], [-3.94, 5.4, 8.79], [-2.68, 3.12, 9.16], [-1.34, 5.43, 9.17], [-5.25, 3.05, 9.1], [-0.02, 0.05, 10.23], [-2.62, 4.62, 10.19], [-5.37, 6.19, 11.39], [-4.05, 8.48, 11.25], [0.01, 1.52, 11.39], [1.35, 3.79, 11.26], [-2.65, 1.54, 11.23], [-1.34, 3.87, 11.35], [-2.74, 6.2, 11.27], [-4.07, 3.92, 11.26], [-5.36, 3.09, 12.4], [-0.0, 3.09, 12.4], [1.34, 2.32, 13.49], [-5.36, 4.64, 13.49], [-4.02, 6.96, 13.49], [-8.04, 4.64, 13.49], [-4.02, 2.32, 13.49], [-0.0, 4.64, 13.49], [-1.34, 2.32, 13.49], [-2.68, 4.64, 13.49], [-5.36, 6.19, 14.59], [-2.68, 1.55, 14.59], [-5.36, 3.09, 15.68], [-4.02, 5.41, 15.68], [-5.36, 7.73, 15.68], [-6.7, 5.41, 15.68], [-0.0, 3.09, 15.68], [1.34, 5.41, 15.68], [-2.68, 3.09, 15.68], [-1.34, 5.41, 15.68], [-2.68, 4.64, 16.78], [0.0, 0.0, 16.78], [-6.7, 3.87, 17.87], [-2.68, 6.19, 17.87], [-4.02, 3.87, 17.87], [-5.36, 6.19, 17.87], [-1.34, 3.87, 17.87], [0.0, 1.55, 17.87], [1.34, 3.87, 17.87], [-2.68, 1.55, 17.87], [-5.36, 3.09, 18.96], [-0.0, 3.09, 18.96], [-2.68, 4.64, 20.06], [-4.02, 2.32, 20.06], [-5.36, 4.64, 20.06], [-4.02, 6.96, 20.06], [0.0, 0.0, 20.06], [1.34, 2.32, 20.06], [-0.0, 4.64, 20.06], [-1.34, 2.32, 20.06], [-2.68, 1.55, 21.15], [-5.36, 6.19, 21.15], [-4.02, 5.41, 22.24], [-2.68, 3.09, 22.24], [-1.34, 5.41, 22.24], [-5.36, 3.09, 22.24], [-1.34, 0.77, 22.24], [-5.36, 7.73, 22.24], [-6.7, 5.41, 22.24], [-0.0, 3.09, 22.24], [-2.68, 4.64, 23.34], [0.0, 0.0, 23.34], [-2.68, 1.55, 24.43], [-1.34, 3.87, 24.43], [-2.68, 6.19, 24.43], [-4.02, 3.87, 24.43], [-5.36, 6.19, 24.43], [-6.7, 3.87, 24.43], [0.0, 1.55, 24.43], [1.34, 3.87, 24.43], [0.0, 3.09, 25.53], [-5.36, 3.11, 25.52], [-3.94, 2.35, 26.67], [-0.0, 4.65, 26.55], [-1.33, 2.4, 26.68], [-2.65, 4.64, 26.56], [-6.69, 6.94, 26.64], [-5.3, 4.65, 26.62], [-3.98, 6.98, 26.67], [2.64, 4.64, 26.65], [0.04, 6.11, 27.73], [-5.37, 6.19, 27.75], [-0.02, 3.0, 28.93], [1.29, 5.41, 28.73], [-2.71, 3.11, 29.2], [-1.37, 5.38, 28.76], [-5.2, 3.07, 28.71], [-4.06, 5.43, 28.82], [-5.51, 7.74, 28.8], [-6.75, 5.34, 28.74], [-4.93, 8.98, 29.95], [-2.7, 4.76, 29.77], [-3.65, 8.09, 30.79], [-2.63, 5.29, 31.38], [-7.08, 4.36, 51.06], [0.01, 2.92, 50.93], [-4.66, 7.7, 49.0], [0.38, 1.35, 49.91], [1.51, 5.16, 48.72], [-6.28, 6.08, 48.31], [-1.79, 4.29, 48.24], [-2.42, 7.47, 47.99], [-1.49, 2.2, 46.9], [-2.23, 5.75, 46.89], [-3.9, 5.19, 45.85], [-0.76, 6.1, 45.52], [-7.16, 4.29, 45.42], [0.14, 2.81, 45.12], [-4.19, 6.87, 44.06], [0.44, 1.1, 44.05], [1.5, 5.12, 42.96], [-6.11, 6.1, 42.69], [-1.8, 4.29, 42.59], [-2.54, 7.45, 42.3], [-1.52, 2.23, 41.24], [-2.24, 5.74, 41.22], [-3.86, 5.12, 40.14], [-0.76, 6.1, 39.87], [-7.16, 4.29, 39.77], [0.14, 2.81, 39.47], [-4.19, 6.87, 38.41], [0.44, 1.1, 38.4], [1.5, 5.12, 37.31], [-6.12, 6.11, 37.04], [-1.82, 4.32, 36.93], [-2.49, 7.47, 36.71], [-1.58, 2.24, 35.62], [-2.27, 5.78, 35.57], [-3.91, 5.27, 34.5], [-0.79, 6.13, 34.2], [-7.01, 4.17, 34.02], [0.06, 2.78, 33.86], [-3.79, 6.74, 32.41], [0.57, 1.08, 32.85], [-0.94, 0.75, 31.38], [-6.09, 6.42, 31.54]], "relaxed_positions_A": [[-0.2, 0.28, 6.83], [0.03, 4.68, 6.98], [-1.34, 2.37, 6.98], [-2.44, 4.54, 6.78], [-4.18, 2.43, 6.98], [-5.83, 6.07, 6.54], [-5.38, 6.21, 8.17], [-2.77, 1.64, 7.73], [-1.24, 0.77, 9.17], [-5.22, 7.86, 8.78], [-6.65, 5.49, 9.17], [-0.08, 3.2, 9.0], [-3.94, 5.4, 8.79], [-2.68, 3.12, 9.16], [-1.34, 5.43, 9.17], [-5.25, 3.05, 9.1], [-0.02, 0.05, 10.23], [-2.62, 4.62, 10.19], [-5.37, 6.19, 11.39], [-4.05, 8.48, 11.25], [0.01, 1.52, 11.39], [1.35, 3.79, 11.26], [-2.65, 1.54, 11.23], [-1.34, 3.87, 11.35], [-2.74, 6.2, 11.27], [-4.07, 3.92, 11.26], [-5.36, 3.09, 12.4], [0.0, 3.09, 12.4], [1.34, 2.32, 13.49], [-5.36, 4.64, 13.49], [-4.02, 6.96, 13.49], [-8.04, 4.64, 13.49], [-4.02, 2.32, 13.49], [0.0, 4.64, 13.49], [-1.34, 2.32, 13.49], [-2.68, 4.64, 13.49], [-5.36, 6.19, 14.59], [-2.68, 1.55, 14.59], [-5.36, 3.09, 15.68], [-4.02, 5.41, 15.68], [-5.36, 7.73, 15.68], [-6.7, 5.41, 15.68], [0.0, 3.09, 15.68], [1.34, 5.41, 15.68], [-2.68, 3.09, 15.68], [-1.34, 5.41, 15.68], [-2.68, 4.64, 16.78], [0.0, 0.0, 16.78], [-6.7, 3.87, 17.87], [-2.68, 6.19, 17.87], [-4.02, 3.87, 17.87], [-5.36, 6.19, 17.87], [-1.34, 3.87, 17.87], [0.0, 1.55, 17.87], [1.34, 3.87, 17.87], [-2.68, 1.55, 17.87], [-5.36, 3.09, 18.96], [0.0, 3.09, 18.96], [-2.68, 4.64, 20.06], [-4.02, 2.32, 20.06], [-5.36, 4.64, 20.06], [-4.02, 6.96, 20.06], [0.0, 0.0, 20.06], [1.34, 2.32, 20.06], [0.0, 4.64, 20.06], [-1.34, 2.32, 20.06], [-2.68, 1.55, 21.15], [-5.36, 6.19, 21.15], [-4.02, 5.41, 22.24], [-2.68, 3.09, 22.24], [-1.34, 5.41, 22.24], [-5.36, 3.09, 22.24], [-1.34, 0.77, 22.24], [-5.36, 7.73, 22.24], [-6.7, 5.41, 22.24], [0.0, 3.09, 22.24], [-2.68, 4.64, 23.34], [0.0, 0.0, 23.34], [-2.68, 1.55, 24.43], [-1.34, 3.87, 24.43], [-2.68, 6.19, 24.43], [-4.02, 3.87, 24.43], [-5.36, 6.19, 24.43], [-6.7, 3.87, 24.43], [0.0, 1.55, 24.43], [1.34, 3.87, 24.43], [0.02, 3.1, 25.53], [-5.34, 3.09, 25.53], [-4.01, 2.32, 26.64], [0.01, 4.63, 26.61], [-1.33, 2.34, 26.68], [-2.65, 4.63, 26.56], [-6.68, 6.93, 26.57], [-5.33, 4.62, 26.61], [-4.0, 6.94, 26.64], [2.67, 4.63, 26.57], [0.07, 6.17, 27.79], [-5.36, 6.18, 27.69], [0.01, 3.03, 28.83], [1.34, 5.33, 28.77], [-2.68, 3.05, 28.96], [-1.3, 5.32, 28.85], [-5.31, 3.09, 28.75], [-4.05, 5.37, 28.8], [-5.46, 7.71, 28.69], [-6.78, 5.39, 28.67], [-5.18, 9.12, 29.8], [-2.69, 4.76, 29.74], [-3.92, 8.31, 30.73], [-2.81, 5.56, 31.23], [-7.09, 4.4, 50.98], [-0.0, 2.96, 50.86], [-4.67, 7.74, 48.92], [0.38, 1.39, 49.83], [1.51, 5.19, 48.64], [-6.28, 6.11, 48.23], [-1.79, 4.33, 48.16], [-2.42, 7.51, 47.91], [-1.5, 2.24, 46.82], [-2.24, 5.79, 46.81], [-3.9, 5.23, 45.77], [-0.76, 6.14, 45.44], [-7.17, 4.33, 45.34], [0.13, 2.85, 45.04], [-4.2, 6.91, 43.98], [0.43, 1.14, 43.97], [1.49, 5.16, 42.88], [-6.12, 6.14, 42.61], [-1.81, 4.33, 42.51], [-2.55, 7.49, 42.22], [-1.52, 2.27, 41.16], [-2.25, 5.78, 41.14], [-3.87, 5.16, 40.06], [-0.76, 6.14, 39.79], [-7.17, 4.33, 39.69], [0.13, 2.85, 39.4], [-4.2, 6.91, 38.33], [0.43, 1.14, 38.32], [1.49, 5.16, 37.23], [-6.13, 6.15, 36.96], [-1.86, 4.4, 36.87], [-2.51, 7.54, 36.62], [-1.58, 2.31, 35.57], [-2.28, 5.85, 35.48], [-3.89, 5.32, 34.37], [-0.78, 6.22, 34.12], [-6.99, 4.34, 34.0], [0.16, 2.91, 33.93], [-3.93, 6.99, 32.43], [0.53, 1.25, 32.8], [-1.01, 0.93, 31.47], [-6.15, 6.56, 31.44]], "largest_force_eV_per_A": 0.079}, "notes_on_the_results": {"warnings": ["Alone, the slab of SrMnO₃ has states deep in its gap, as a face that isn't fully reconstructed does. Its bare levels, the dipole and the work may therefore be far from a real surface's, and so may the line-up where the crystals hardly bond.", "The slab of InPS₄ carries a field, by which its levels are put 0.16 eV higher at the interface than in its middle. The values are less sure for that.", "InPS₄'s bare levels, and so the dipole, are those of its partly filled plane, and may be far from a real surface's. So may the line-up, where the crystals hardly bond.", "The joined cell has rearranged, moving an atom of O in SrMnO₃ by 2.1 Å, and another search could end elsewhere.", "Alone, the slab of SrMnO₃ has rearranged, moving an atom of Sr by 2.8 Å. Its bare levels are that slab's, and the work is measured against it."]}, "run_times": ["structure search with the learned potential PET-MAD and D3 (152 atoms): 867 s on 16 vCPUs (AMD EPYC).", "r²SCAN+rVV10 potentials and edges of a bulk crystal in our DFT code, 2 runs (6 to 10 atoms): 9 s each on 16 vCPUs (AMD EPYC).", "HSE06 band edges of a bulk crystal in our DFT code, 2 runs (6 to 10 atoms): 10 to 31 s each on 16 vCPUs (AMD EPYC, Intel Xeon).", "r²SCAN+rVV10 relaxation of a slab in our DFT code, 7 runs (42 to 152 atoms): 74 to 4,184 s each on 16 vCPUs (AMD EPYC, Intel Xeon).", "r²SCAN+rVV10 single point of a slab in our DFT code, 5 runs (42 to 152 atoms): 15 to 783 s each on 16 vCPUs (AMD EPYC, Intel Xeon)."]}